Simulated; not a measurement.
{"property": "segregation of a dopant, solute or vacancy to a planar fault", "host": "Al3Sc", "host_structure": "L1₂", "fault": "coherent twin boundary on (1 1 1)", "guest": "Ru on a site of Sc", "series": ["Guests on sites of Sc at the coherent twin boundary on (1 1 1) in L1₂ Al3Sc"], "definition": "A segregation energy is that of the cell with the guest at a site, less that with it at the reference, 7.1 Å from the fault's middle. A negative one means that the fault binds the guest. The crystal is mirrored across the boundary.", "method": "r²SCAN in VASP 6.6.1, with plane waves and PAW, in a fixed periodic cell of 168 sites, in which the faults lie 16 Å apart and the guest 10.0 Å from its images. The learned potential PET-MAD, which knows no charge, relaxed 12 starts, with the guest or its neighbours pushed off each site. r²SCAN relaxed every atom, from each ideal site and from a form off it, with no shake to break a start's symmetry. It took the PAW files Sc_sv, Al and Ru_pv, and our own optimiser moved the atoms. Any Bader charges are critic2's, on VASP's grid, and any moments are within the PAW spheres. The plane waves had a cutoff of 350 eV, with Gaussian smearing of 0.2 eV, and energies are taken to zero width. It was relaxed on 3×3×1 k-points, and its energy is on 7×7×2. Each final structure was run with and without spin, on the coarser mesh, and the lower state kept. PBEsol and RPBE repeated the main sites as single points on r²SCAN's structures, at 350 and 350 eV. The structures were scaled by 0.997 for PBEsol and 1.012 for RPBE, which brings the pure host to that functional's own volume. There is no spin–orbit coupling, and no vibration or temperature. Neighbours are listed out to 3.52 Å, or to 1.22 times the nearest one's distance if that is more. The clean fault's and the perfect crystal's values are from smaller cells, with their own meshes and cutoffs.", "known_errors": "These segregation energies haven't been checked against measurements. Wider or longer cells, or denser k-meshes, moved the energies of ten substitutional solutes in nonmagnetic elemental metals by 0.005 eV (5%) on average, and at most by 0.02. Larger cells weren't tried in compounds. A search with three times the starts and no symmetry changed one of 13 cases drawn at random, none of them an interstitial, by over 0.01 eV. That was Ni in TiN, by 0.06, which can leave its site in several directions. A metal's expansion is an estimate, corrected by the finer mesh's stress and a guessed stiffness, and can differ by 0.05 Å from its relaxed structure's. Any checks and tests that are quoted were made in another program, our DFT code, on like cells. On six nonmagnetic solutes in metals, the two programs' segregation energies differed on average by 0.005 eV (6%) in r²SCAN, and 0.006 (9%) in PBEsol and RPBE.", "doubts": ["Some of these results are doubtful; see the notes after them."], "segregation_energy_on_the_site_nearest_the_fault's_middle_eV": {"r2SCAN": -0.068, "PBEsol": -0.049, "RPBE": -0.033}, "agreement": "The methods agree on the sign. They span 0.035, or 70% of their mean size.", "lowest_site_near_the_fault": {"height_ang": -2.33, "segregation_energy_eV": {"r2SCAN": -0.246, "PBEsol": -0.262, "RPBE": -0.231}}, "sites": [{"height_ang": 0.0, "segregation_energy_eV": {"r2SCAN": -0.068, "PBEsol": -0.049, "RPBE": -0.033}, "r2SCAN": {"without_the_guest": {"neighbours_ang": "6 Al at 2.877, 6 Al at 2.891"}, "neighbours_ang": "1 Al at 2.548, 2 Al at 2.554, 2 Al at 2.806, 2 Al at 2.814, 2 Al at 2.822, 1 Al at 3.080, 2 Al at 3.087", "move_off_the_site_ang": 0.38, "bader_charge_e": -2.6, "segregation_on_the_coarser_mesh_eV": -0.031}}, {"height_ang": -2.33, "segregation_energy_eV": {"r2SCAN": -0.246, "PBEsol": -0.262, "RPBE": -0.231}, "r2SCAN": {"without_the_guest": {"neighbours_ang": "6 Al at 2.889, 3 Al at 2.898, 3 Al at 2.913"}, "neighbours_ang": "3 Al at 2.531, 6 Al at 2.811, 3 Al at 3.184", "move_off_the_site_ang": 0.49, "bader_charge_e": -2.8, "segregation_on_the_coarser_mesh_eV": -0.202}}, {"height_ang": -4.69, "segregation_energy_eV": {"r2SCAN": 0.036}, "r2SCAN": {"without_the_guest": {"neighbours_ang": "3 Al at 2.878, 6 Al at 2.889, 3 Al at 2.896"}, "neighbours_ang": "3 Al at 2.505, 6 Al at 2.820, 3 Al at 3.232", "move_off_the_site_ang": 0.5, "bader_charge_e": -2.8, "segregation_on_the_coarser_mesh_eV": 0.063}}, {"height_ang": -7.06, "role": "the reference", "stands_at_eV": 0.0, "r2SCAN": {"without_the_guest": {"neighbours_ang": "9 Al at 2.888, 3 Al at 2.892"}, "neighbours_ang": "2 Al at 2.522, 1 Al at 2.529, 2 Al at 2.784, 2 Al at 2.809, 2 Al at 2.819, 1 Al at 3.214, 1 Al at 3.224, 1 Al at 3.229", "move_off_the_site_ang": 0.48, "bader_charge_e": -2.8}}], "clean_fault_r2SCAN": {"energy_mJ_per_m2": 70.6, "expansion_along_the_normal_ang": -0.05, "volume_for_each_site_ang3": 17.01}, "perfect_crystal_r2SCAN": {"space_group": "Pm-3m (221)", "unstrained_cell_to_which_the_indices_refer": {"a_ang": 4.086, "b_ang": 4.086, "c_ang": 4.086, "alpha": 90.0, "beta": 90.0, "gamma": 90.0}, "bulk_modulus_at_fixed_shape_and_sites_GPa": 94}, "structures_r2SCAN": {"about": "The atoms are those nearest the guest, in Å from it, with z along the fault's normal.", "cell_ang": [[8.668, -5.004, 0.0], [0.0, 10.009, 0.0], [0.0, 0.0, 32.944]], "at_a_height_of_0.0_ang": ["Ru 0.000 0.000 0.000", "Al -1.427 -0.823 -1.944", "Al 1.442 -0.822 -1.941", "Al 0.008 1.660 -1.942", "Al -2.778 -0.038 0.387", "Al -1.421 -2.389 0.387", "Al -1.348 2.438 0.387", "Al 1.439 -2.389 0.387", "Al 1.366 2.437 0.387", "Al 2.795 -0.038 0.388", "Al -1.380 -0.800 2.635", "Al 0.010 1.607 2.634", "Al 1.400 -0.800 2.635", "Sc 0.009 -3.374 -1.955", "Sc -2.917 1.695 -1.954", "Sc 2.934 1.694 -1.953", "Sc -2.942 1.706 2.725", "Sc 0.010 -3.406 2.725", "Sc 2.960 1.705 2.724", "Al 0.009 -1.664 -4.302", "Al -1.438 0.843 -4.302", "Al 1.455 0.842 -4.302", "Al -2.862 -3.316 -1.941", "Al -4.303 -0.820 -1.941", "Al 2.879 -3.315 -1.941", "Al -1.432 4.151 -1.941", "Al 4.319 -0.820 -1.940", "Al 1.450 4.151 -1.941", "Al -4.187 -2.419 0.379", "Al 0.010 4.849 0.379"], "at_the_reference": ["Ru 0.000 0.000 0.000", "Al 1.433 -2.069 -0.131", "Al -1.443 -2.067 -0.130", "Al -0.006 -1.245 2.201", "Al 1.385 -0.319 -2.392", "Al -1.395 -0.318 -2.391", "Al 2.766 0.463 -0.154", "Al 1.370 1.254 2.109", "Al -1.384 1.254 2.110", "Al -2.776 0.463 -0.154", "Al -0.006 2.109 -2.426", "Al 1.390 2.905 -0.155", "Al -1.402 2.905 -0.155", "Sc -0.006 -2.908 -2.486", "Sc 2.913 -1.246 2.219", "Sc -2.926 -1.246 2.218", "Sc 2.925 2.169 -2.513", "Sc -0.007 3.821 2.234", "Sc -2.935 2.167 -2.512", "Al 1.449 -3.726 2.206", "Al -0.006 -4.567 -0.137", "Al -1.462 -3.726 2.206", "Al 2.869 -2.858 -2.478", "Al -2.880 -2.858 -2.478", "Al 1.429 -0.390 4.532", "Al -1.444 -0.391 4.532", "Al 4.329 -2.042 -0.148", "Al -0.005 -1.186 -4.808", "Al 4.295 -0.358 -2.475", "Al -4.306 -0.358 -2.475"]}, "notes_on_the_results": {"doubts": ["The two farthest sites differ by 0.036 eV, or 15% of the largest energy near the fault, so the reference is that uncertain.", "The guest lies 0.48 Å off its site at the reference, and not every direction was tried at each site. "]}, "run_times": ["r²SCAN relaxation of the perfect crystal, in VASP (4 atoms): 449 s on 16 vCPUs (AMD EPYC).", "a search of a boundary's structures on the learned potential PET-MAD (56 atoms): 53 s on 16 vCPUs (AMD EPYC).", "r²SCAN relaxation of a fault, with single points of it and of the perfect crystal, in VASP (56 atoms): 11,438 s on 32 vCPUs (AMD EPYC).", "a search of a guest's sites and forms on the learned potential PET-MAD (168 atoms): 97 s on 16 vCPUs (AMD EPYC).", "r²SCAN runs of the wide cell without a guest, in VASP, 2 runs (168 atoms): 2,614 to 6,261 s each on 32 vCPUs (AMD EPYC).", "r²SCAN relaxation and single point of a guest at one site, in VASP, 8 runs (168 atoms): 5,679 to 29,146 s each on 32 vCPUs (AMD EPYC, Intel Xeon).", "PBEsol search for the perfect crystal's volume, in VASP (4 atoms): 79 s on 16 vCPUs (AMD EPYC).", "PBEsol single points on r²SCAN's structures, in VASP, 3 runs (168 atoms): 3,474 to 13,618 s each on 32 vCPUs (AMD EPYC).", "RPBE search for the perfect crystal's volume, in VASP (4 atoms): 104 s on 16 vCPUs (AMD EPYC).", "RPBE single points on r²SCAN's structures, in VASP, 3 runs (168 atoms): 3,072 to 14,054 s each on 32 vCPUs (AMD EPYC, Intel Xeon)."]}